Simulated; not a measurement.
{"material": "P6₃/mmc Ti₂AlN(10-10) on P6₃mc GaN(10-10)", "family": "metals on semiconductors and insulators", "design": {"substrate": "GaN", "film": "Ti2AlN", "fit": 1}, "method": "One abrupt interface between two stoichiometric slabs in vacuum, at 0 K, with the film strained to the substrate. Indices are on the axes of each space group's standard setting. Each crystal was relaxed beforehand in r²SCAN+rVV10 in VASP. The learned potential PET-MAD ranked its faces and endings, and with D3 chose the arrangement, and but for magnetic metals and some other magnets set the film's thinning and inner displacements and each slab's far face, which DFT holds as they are. r²SCAN+rVV10 in our DFT code (PAW, 480 eV, dipole correction) relaxed up to 6 Å on each side of the interface, and the same atoms of each slab alone, for up to three pairs of endings. The values are those of the pair with the highest work of separation less the cost of its two cuts, which is the potential's less what the bare slabs gain in DFT. Band edges are those of the unstrained bulk crystals in HSE06, plus any spin–orbit shift from r²SCAN in VASP, lined up by the atoms' potentials in each slab's middle, and followed to the interface along any field there.", "check_against_measurements": {"summary": "The barriers were compared with published measurements on 249 pairs, whatever face was measured and with a pair's two barriers related by its measured gap, and were 0.45 eV off for electrons and 0.53 for holes (root mean square), with the largest misses on wide gaps. Their differences between two substrates under one metal beat predicting none, though for electrons only narrowly without the gaps of over 5 eV, but those between two metals on one substrate didn't: they were 0.44 eV off against 0.38, though 70% of those measured at 0.2 eV or more had the right sign. The works were compared with those of 62 pairs, mostly from liquid drops on ceramics or glass and then raised by 28% (the median by which the solid metals' calculated surface energies exceed their liquids' measured surface tensions), and were 0.76 J/m² too high on average, most of all on nitrides, SiC and diamond, and their differences were worse than predicting none (1.04 against 0.54 J/m²). The dipole is unchecked. Where two metals' barriers were calculated to differ by 0.65 eV or more, the measured difference was typically a third of that, so a ranking of metals is the calculation's, and may not hold in real contacts. The 25 electron barriers that were calculated at 0.6 eV or less, with 1.5 eV or more for holes, were 0.5 eV too low on average. About a fifth of the library was added after this comparison: most of its magnets, ordered alloys and semimetals, every crystal of over 24 atoms, and those with Pr, Nd or a noble gas. Eleven electron barriers with those metals, seven of them Cr's, were then 0.77 eV off, or 0.43 without Cr on BN, which was 2.2 eV too low. Three more were stopped unfinished.", "properties": {"electron barrier": {"bar": "missed, with an error in a change of substrate of 0.63 eV, against a bar of 0.40 and 1.31 for predicting no change", "least_change_taken_as_resolved": "0.65 eV"}, "hole barrier": {"bar": "missed, with an error in a change of substrate of 0.80 eV, against a bar of 0.40 and 1.71 for predicting no change", "least_change_taken_as_resolved": "0.8 eV"}}, "failed": {"a barrier's change between two metals on one substrate": "an error of 0.44 eV, against a bar of 0.40 and 0.38 for predicting no change", "work of separation": "an error in a change of 1.04 J/m², against a bar of 0.45 and 0.54 for predicting no change"}}, "known_limit": "Against measurements of liquid metals on crystals with a gap, this method's works of separation did worse than predicting no change. They are those of ideal, clean faces, and can be many times the measured ones, above all on diamond, SiC and nitrides.", "warnings": ["Nothing tests how far the two crystals would react in time, or whether this interface could be grown. Other faces, endings or oxygen contents can give very different values."], "substrate": {"formula": "GaN", "space_group": "P6_3mc", "lattice_lengths_A": [3.182, 3.182, 5.183], "face": "(10-10)", "cells_in_the_ending": 1, "outer_planes_before_relaxing": "GaN, GaN at 0.9 Å, GaN at 2.8 Å", "on_the_relaxed_bare_face": "each element's outermost atom lies at a depth of 0.0 Å for N and 0.2 Å for Ga", "hse06_gap_eV": 3.2, "r2scan_rvv10_gap_without_spin_orbit_coupling_eV": 2.32, "spin_orbit_coupling_included": true, "bare_ionisation_energy_eV": 6.54, "bare_electron_affinity_eV": 3.34}, "film": {"formula": "Ti2AlN", "space_group": "P6_3/mmc", "lattice_lengths_A": [2.975, 2.975, 13.605], "face": "(10-10)", "cells_in_the_ending": 1, "outer_planes_before_relaxing": "Al, Ti₂ at 0.9 Å, N₂ at 1.7 Å, Ti₂Al at 2.6 Å", "on_the_relaxed_bare_face": "each element's outermost atom lies at a depth of 0.0 Å for Al, 0.8 Å for Ti and 1.4 Å for N", "note": "The lattice lengths are the unstrained crystal's, and the bare levels the strained film's.", "bare_work_function_eV": 4.04}, "fit": "2 cells of Ti₂AlN(10-10) on 5 of GaN(10-10), with [1-210] along [1-21-3], in 82.5 Å² and 220 atoms; the film is strained by +4.2% and −2.2% in the plane and +0.1% along its normal", "values": {"electron_barrier_eV": 1.02, "hole_barrier_eV": 2.18, "work_of_separation_J_per_m2": 1.67, "shortest_distance_across_A": 1.89, "interface_dipole_eV": -0.33}, "standard_errors": {}, "definitions": {"electron_barrier_eV": "The substrate's conduction edge less the Fermi level.", "hole_barrier_eV": "The Fermi level less the substrate's valence edge.", "work_of_separation_J_per_m2": "The energy to part the interface into two relaxed slabs, with the film still strained.", "shortest_distance_across_A": "The shortest distance between an atom of the substrate and one of the film.", "interface_dipole_eV": "How far joining raises the film's levels against the substrate's, from where a common vacuum level puts them."}, "search": ["the learned potential PET-MAD, with D3's dispersion, relaxed 32 placings, and has a work of separation of 1.89 J/m² for this one", "GaN ends, before relaxing and in one cell of its face, in GaN, GaN at 0.9 Å, GaN at 2.8 Å", "Ti₂AlN ends, before relaxing and in one cell of its face, in Al, Ti₂ at 0.9 Å, N₂ at 1.7 Å, Ti₂Al at 2.6 Å"], "other_endings": [], "bonding": "shortest distance across 1.89 Å (Al–N, the film's atom first); contacts within 1.17 times their covalent radii and 0.7 Å of both atoms' shortest: Al–N 1.2 per nm² at 1.89 Å, Ti–N 2.4 per nm² at 2.03 Å, Al–Ga 2.4 per nm² at 2.65–2.73 Å, Ti–Ga 3.6 per nm² at 2.71–2.91 Å", "structure": {"cell_A": [[3.182, 5.183, 0.0], [-12.729, 5.183, 0.0], [0.0, 0.0, 46.08]], "symbols": "Ga N Ga N Ga N Ga N Ga N Ga N Ga N Ga N Ga N Ga N Ga N Ga N Ga N Ga N Ga N Ga N Ga N Ga N Ga N Ga N Ga N Ga N Ga N Ga N Ga N Ga N Ga N Ga N Ga N Ga N Ga N Ga N Ga N Ga N Ga N Ga N Ga N Ga N Ga N Ga N Ga N Ga N Ga N Ga N Ga N Ga N Ga N Ga N Ga N Ga N Ga N Ga N Ga N Ga N Ga N Ga N Ga N Ga N Ga N Ga N Ga N Ga N Ga N Ga N Ga N Ga N Ga N Ga N Ga N Ga N Al Ti Ti N N Ti Ti Al Ti Ti Al N N Ti Ti Al Ti Ti Al N N Ti Ti Al Ti Ti Al N N Ti Ti Al Ti Ti Al N N Ti Ti Al Al Ti Ti N N Ti Ti Al Ti Ti Al N N Ti Ti Al Ti Ti Al N N Ti Ti Al Ti Ti Al N N Ti Ti Al Ti Ti Al N N Ti Ti Al", "substrate_atoms": 140, "positions_from_the_learned_potential_A": [[-9.55, 5.01, 7.24], [-6.36, 8.41, 6.97], [-7.95, 7.79, 7.78], [-7.96, 5.84, 7.85], [-11.14, 5.16, 9.75], [-7.96, 8.41, 9.7], [-9.55, 7.79, 10.61], [-9.55, 5.83, 10.62], [-9.55, 5.18, 12.46], [-6.36, 8.41, 12.46], [-7.96, 7.77, 13.37], [-7.96, 5.82, 13.37], [-11.14, 5.18, 15.21], [-7.96, 8.41, 15.21], [-9.55, 7.77, 16.13], [-9.55, 5.82, 16.13], [-9.55, 5.18, 17.97], [-6.36, 8.41, 17.97], [-7.96, 7.77, 18.89], [-7.96, 5.82, 18.89], [-11.14, 5.18, 20.71], [-7.95, 8.41, 20.72], [-9.54, 7.76, 21.57], [-9.54, 5.81, 21.62], [-9.56, 5.17, 23.44], [-6.39, 8.41, 23.54], [-8.04, 7.78, 24.4], [-8.02, 5.78, 24.45], [-6.37, 5.01, 7.24], [-6.36, 3.22, 6.97], [-4.77, 7.79, 7.78], [-4.77, 5.84, 7.85], [-7.96, 5.16, 9.75], [-4.77, 8.41, 9.7], [-6.36, 7.79, 10.61], [-6.37, 5.83, 10.62], [-6.36, 5.18, 12.46], [-6.36, 3.23, 12.46], [-4.77, 7.77, 13.37], [-4.77, 5.82, 13.37], [-7.96, 5.18, 15.21], [-4.77, 8.41, 15.21], [-6.36, 7.77, 16.13], [-6.36, 5.82, 16.13], [-6.36, 5.18, 17.97], [-6.36, 3.23, 17.97], [-4.77, 7.77, 18.89], [-4.77, 5.82, 18.89], [-7.94, 5.17, 20.72], [-4.78, 8.4, 20.75], [-6.39, 7.74, 21.62], [-6.38, 5.8, 21.69], [-6.36, 5.2, 23.58], [-6.36, 3.25, 23.55], [-4.77, 7.61, 24.16], [-4.78, 5.81, 24.43], [-3.18, 5.01, 7.24], [-3.18, 3.22, 6.97], [-4.77, 2.61, 7.78], [-1.59, 5.84, 7.85], [-4.77, 5.16, 9.75], [-4.77, 3.22, 9.7], [-6.36, 2.61, 10.61], [-3.18, 5.83, 10.62], [-3.18, 5.18, 12.46], [-3.18, 3.23, 12.46], [-4.77, 2.59, 13.37], [-1.59, 5.82, 13.37], [-4.77, 5.18, 15.21], [-4.77, 3.23, 15.21], [-3.18, 7.77, 16.13], [-3.18, 5.82, 16.13], [-3.18, 5.18, 17.97], [-3.18, 3.23, 17.97], [-4.77, 2.59, 18.89], [-1.59, 5.82, 18.89], [-4.77, 5.2, 20.74], [-4.77, 3.24, 20.75], [-3.18, 7.76, 21.62], [-3.18, 5.82, 21.68], [-3.19, 5.19, 23.59], [-3.14, 3.24, 23.54], [-4.74, 2.44, 24.17], [-1.58, 5.81, 24.4], [-9.55, 10.2, 7.24], [-9.55, 8.41, 6.97], [1.59, 2.61, 7.78], [-11.14, 5.84, 7.85], [1.59, 5.16, 9.75], [1.59, 3.22, 9.7], [0.0, 2.61, 10.61], [-0.0, 0.65, 10.62], [-9.55, 10.37, 12.46], [-9.55, 8.41, 12.46], [-11.14, 7.77, 13.37], [-11.14, 5.82, 13.37], [1.59, 5.18, 15.21], [1.59, 3.23, 15.21], [0.0, 2.59, 16.13], [0.0, 0.64, 16.13], [-9.55, 10.37, 17.97], [-9.55, 8.41, 17.97], [-11.14, 7.77, 18.89], [-11.14, 5.82, 18.89], [1.58, 5.19, 20.7], [1.6, 3.24, 20.7], [0.0, 2.6, 21.57], [-0.01, 0.66, 21.6], [-0.02, 0.02, 23.41], [-9.53, 8.44, 23.36], [1.61, 2.65, 24.26], [-11.15, 5.89, 24.21], [-0.0, 5.01, 7.24], [0.0, 3.22, 6.97], [-1.59, 2.61, 7.78], [-1.59, 0.66, 7.85], [-1.59, 5.16, 9.75], [-1.59, 3.22, 9.7], [-3.18, 2.61, 10.61], [-0.0, 5.83, 10.62], [-0.0, 5.18, 12.46], [-0.0, 3.23, 12.46], [-1.59, 2.59, 13.37], [1.59, 5.82, 13.37], [-1.59, 5.18, 15.21], [-1.59, 3.23, 15.21], [-3.18, 2.59, 16.13], [0.0, 5.82, 16.13], [-0.0, 5.18, 17.97], [-0.0, 3.23, 17.97], [-1.59, 2.59, 18.89], [1.59, 5.82, 18.89], [-1.59, 5.21, 20.73], [-1.59, 3.26, 20.72], [-3.16, 2.61, 21.63], [0.01, 5.85, 21.64], [-0.02, 5.23, 23.49], [0.02, 3.29, 23.4], [-1.49, 2.63, 24.38], [-1.58, 0.65, 24.42], [-4.14, 4.61, 39.11], [-5.21, 7.17, 38.39], [-1.48, 4.63, 38.39], [0.3, 5.28, 37.77], [-6.99, 6.52, 37.77], [-7.1, 8.42, 36.86], [-1.19, 0.79, 36.86], [-3.35, 5.9, 36.75], [-7.58, 3.29, 35.97], [-0.71, 5.91, 35.97], [-11.3, 5.91, 35.96], [-2.13, 1.38, 35.13], [-6.16, 7.83, 35.13], [-7.9, 7.17, 34.27], [1.2, 4.63, 34.27], [-4.15, 4.61, 34.27], [-5.18, 7.22, 33.42], [-1.53, 4.58, 33.42], [-8.92, 9.8, 33.42], [0.23, 5.26, 32.57], [-6.93, 6.55, 32.57], [-7.09, 8.49, 31.69], [-1.2, 0.72, 31.7], [-3.35, 5.91, 31.71], [-7.55, 3.34, 30.86], [-0.73, 5.87, 30.86], [-11.3, 5.9, 30.94], [-2.19, 1.34, 29.98], [-6.1, 7.85, 29.99], [-7.89, 7.25, 29.12], [1.17, 4.56, 29.09], [-4.14, 4.62, 29.19], [-5.13, 7.25, 28.26], [-1.55, 4.57, 28.28], [-8.89, 9.88, 28.51], [-1.47, 2.66, 27.47], [-8.38, 3.98, 27.34], [-7.01, 8.53, 26.78], [-1.39, 0.81, 26.4], [-11.31, 5.86, 26.08], [-2.55, 7.2, 39.11], [-6.8, 4.57, 38.39], [-3.07, 2.04, 38.39], [-1.29, 2.69, 37.77], [-8.58, 3.93, 37.77], [-8.69, 5.83, 36.86], [0.4, 3.38, 36.86], [-4.94, 3.31, 36.75], [-5.99, 5.89, 35.97], [-2.3, 3.32, 35.97], [-9.71, 8.5, 35.96], [-0.54, 3.97, 35.13], [-7.75, 5.24, 35.13], [-9.49, 4.58, 34.27], [-0.39, 2.04, 34.27], [-2.55, 7.2, 34.27], [-6.77, 4.63, 33.42], [-3.12, 1.99, 33.42], [-10.51, 7.21, 33.42], [-1.36, 2.66, 32.57], [-8.52, 3.96, 32.57], [-8.68, 5.9, 31.69], [0.39, 3.31, 31.7], [-4.94, 3.32, 31.71], [-5.97, 5.94, 30.86], [-2.33, 3.28, 30.87], [-9.72, 8.5, 30.89], [-0.59, 3.95, 29.99], [-7.69, 5.28, 29.98], [-9.44, 4.6, 29.14], [-0.45, 2.02, 29.16], [-2.54, 7.22, 29.19], [-6.74, 4.69, 28.27], [-3.13, 1.94, 28.27], [-10.56, 7.1, 28.53], [0.15, 5.27, 27.37], [-6.83, 6.57, 27.4], [-8.42, 5.87, 26.4], [0.19, 3.34, 26.61], [-9.74, 8.46, 26.46]], "relaxed_positions_A": [[-9.55, 5.01, 7.24], [-6.36, 8.41, 6.97], [-7.95, 7.79, 7.78], [-7.96, 5.84, 7.85], [-11.14, 5.16, 9.75], [-7.96, 8.41, 9.7], [-9.55, 7.79, 10.61], [-9.55, 5.83, 10.62], [-9.55, 5.18, 12.46], [-6.36, 8.41, 12.46], [-7.96, 7.77, 13.37], [-7.96, 5.82, 13.37], [-11.14, 5.18, 15.21], [-7.96, 8.41, 15.21], [-9.55, 7.77, 16.13], [-9.55, 5.82, 16.13], [-9.55, 5.18, 17.97], [-6.36, 8.41, 17.97], [-7.96, 7.77, 18.89], [-7.96, 5.82, 18.89], [-11.15, 5.18, 20.72], [-7.95, 8.41, 20.71], [-9.55, 7.76, 21.6], [-9.54, 5.81, 21.62], [-9.57, 5.18, 23.46], [-6.4, 8.41, 23.51], [-8.04, 7.77, 24.43], [-8.03, 5.77, 24.46], [-6.37, 5.01, 7.24], [-6.36, 3.22, 6.97], [-4.77, 7.79, 7.78], [-4.77, 5.84, 7.85], [-7.96, 5.16, 9.75], [-4.77, 8.41, 9.7], [-6.36, 7.79, 10.61], [-6.37, 5.83, 10.62], [-6.36, 5.18, 12.46], [-6.36, 3.23, 12.46], [-4.77, 7.77, 13.37], [-4.77, 5.82, 13.37], [-7.96, 5.18, 15.21], [-4.77, 8.41, 15.21], [-6.36, 7.77, 16.13], [-6.36, 5.82, 16.13], [-6.36, 5.18, 17.97], [-6.36, 3.23, 17.97], [-4.77, 7.77, 18.89], [-4.77, 5.82, 18.89], [-7.95, 5.17, 20.73], [-4.78, 8.4, 20.74], [-6.39, 7.75, 21.63], [-6.39, 5.81, 21.68], [-6.38, 5.21, 23.59], [-6.35, 3.26, 23.53], [-4.78, 7.64, 24.15], [-4.79, 5.83, 24.4], [-3.18, 5.01, 7.24], [-3.18, 3.22, 6.97], [-4.77, 2.61, 7.78], [-1.59, 5.84, 7.85], [-4.77, 5.16, 9.75], [-4.77, 3.22, 9.7], [-6.36, 2.61, 10.61], [-3.18, 5.83, 10.62], [-3.18, 5.18, 12.46], [-3.18, 3.23, 12.46], [-4.77, 2.59, 13.37], [-1.59, 5.82, 13.37], [-4.77, 5.18, 15.21], [-4.77, 3.23, 15.21], [-3.18, 7.77, 16.13], [-3.18, 5.82, 16.13], [-3.18, 5.18, 17.97], [-3.18, 3.23, 17.97], [-4.77, 2.59, 18.89], [-1.59, 5.82, 18.89], [-4.78, 5.2, 20.75], [-4.77, 3.24, 20.75], [-3.18, 7.76, 21.62], [-3.18, 5.82, 21.67], [-3.18, 5.2, 23.61], [-3.12, 3.25, 23.56], [-4.73, 2.47, 24.18], [-1.57, 5.84, 24.39], [-9.55, 10.2, 7.24], [-9.55, 8.41, 6.97], [1.59, 2.61, 7.78], [-11.14, 5.84, 7.85], [1.59, 5.16, 9.75], [1.59, 3.22, 9.7], [0.0, 2.61, 10.61], [-0.0, 0.65, 10.62], [-9.55, 10.37, 12.46], [-9.55, 8.41, 12.46], [-11.14, 7.77, 13.37], [-11.14, 5.82, 13.37], [1.59, 5.18, 15.21], [1.59, 3.23, 15.21], [0.0, 2.59, 16.13], [0.0, 0.64, 16.13], [-9.55, 10.37, 17.97], [-9.55, 8.41, 17.97], [-11.14, 7.77, 18.89], [-11.14, 5.82, 18.89], [1.58, 5.19, 20.71], [1.6, 3.24, 20.69], [0.0, 2.6, 21.57], [-0.02, 0.66, 21.59], [-0.03, 0.03, 23.43], [-9.54, 8.45, 23.39], [1.56, 2.69, 24.32], [-11.16, 5.9, 24.22], [-0.0, 5.01, 7.24], [0.0, 3.22, 6.97], [-1.59, 2.61, 7.78], [-1.59, 0.66, 7.85], [-1.59, 5.16, 9.75], [-1.59, 3.22, 9.7], [-3.18, 2.61, 10.61], [-0.0, 5.83, 10.62], [0.0, 5.18, 12.46], [0.0, 3.23, 12.46], [-1.59, 2.59, 13.37], [1.59, 5.82, 13.37], [-1.59, 5.18, 15.21], [-1.59, 3.23, 15.21], [-3.18, 2.59, 16.13], [0.0, 5.82, 16.13], [0.0, 5.18, 17.97], [0.0, 3.23, 17.97], [-1.59, 2.59, 18.89], [1.59, 5.82, 18.89], [-1.59, 5.21, 20.74], [-1.6, 3.26, 20.7], [-3.14, 2.62, 21.65], [0.01, 5.86, 21.63], [-0.01, 5.23, 23.5], [0.02, 3.31, 23.34], [-1.42, 2.63, 24.43], [-1.59, 0.66, 24.42], [-4.12, 4.57, 39.12], [-5.19, 7.13, 38.4], [-1.45, 4.59, 38.41], [0.33, 5.24, 37.79], [-6.97, 6.48, 37.79], [-7.07, 8.38, 36.88], [-1.16, 0.75, 36.88], [-3.32, 5.86, 36.77], [-7.55, 3.25, 35.99], [-0.68, 5.87, 35.99], [-11.27, 5.87, 35.98], [-2.1, 1.34, 35.15], [-6.14, 7.79, 35.15], [-7.88, 7.13, 34.29], [1.23, 4.59, 34.29], [-4.12, 4.57, 34.28], [-5.15, 7.18, 33.44], [-1.5, 4.54, 33.44], [-8.89, 9.76, 33.44], [0.26, 5.22, 32.58], [-6.9, 6.51, 32.58], [-7.07, 8.45, 31.7], [-1.18, 0.68, 31.71], [-3.32, 5.87, 31.73], [-7.52, 3.29, 30.89], [-0.71, 5.84, 30.88], [-11.28, 5.87, 30.94], [-2.16, 1.31, 30.01], [-6.07, 7.81, 30.0], [-7.87, 7.2, 29.14], [1.21, 4.51, 29.11], [-4.12, 4.57, 29.22], [-5.11, 7.21, 28.29], [-1.54, 4.53, 28.32], [-8.88, 9.83, 28.54], [-1.51, 2.66, 27.46], [-8.34, 3.91, 27.35], [-7.0, 8.5, 26.82], [-1.37, 0.78, 26.44], [-11.28, 5.84, 26.1], [-2.53, 7.16, 39.12], [-6.78, 4.53, 38.4], [-3.04, 2.0, 38.41], [-1.26, 2.65, 37.79], [-8.56, 3.89, 37.79], [-8.66, 5.79, 36.88], [0.43, 3.34, 36.88], [-4.91, 3.27, 36.77], [-5.96, 5.85, 35.99], [-2.28, 3.28, 35.99], [-9.68, 8.46, 35.98], [-0.51, 3.93, 35.15], [-7.73, 5.2, 35.15], [-9.47, 4.54, 34.29], [-0.36, 2.0, 34.29], [-2.53, 7.16, 34.28], [-6.74, 4.59, 33.44], [-3.09, 1.95, 33.44], [-10.48, 7.17, 33.44], [-1.33, 2.62, 32.58], [-8.5, 3.92, 32.58], [-8.65, 5.85, 31.7], [0.42, 3.27, 31.71], [-4.92, 3.27, 31.73], [-5.93, 5.89, 30.88], [-2.31, 3.26, 30.89], [-9.7, 8.45, 30.9], [-0.57, 3.91, 30.01], [-7.66, 5.22, 30.0], [-9.42, 4.57, 29.16], [-0.42, 1.96, 29.16], [-2.53, 7.16, 29.23], [-6.72, 4.64, 28.3], [-3.12, 1.91, 28.33], [-10.51, 7.06, 28.5], [0.15, 5.25, 27.4], [-6.79, 6.51, 27.42], [-8.41, 5.83, 26.46], [0.26, 3.29, 26.72], [-9.73, 8.49, 26.45]], "largest_force_eV_per_A": 0.058}, "run_times": ["structure search with the learned potential PET-MAD and D3 (220 atoms): 335 s on 16 vCPUs (AMD EPYC).", "r²SCAN+rVV10 potentials and edges of a bulk crystal in our DFT code (4 atoms): 6 s on 16 vCPUs (Intel Xeon).", "HSE06 band edges of a bulk crystal in our DFT code (4 atoms): 9 s on 16 vCPUs (Intel Xeon).", "r²SCAN+rVV10 relaxation of a slab in our DFT code, 3 runs (80 to 220 atoms): 184 to 3,974 s each on 16 vCPUs (Intel Xeon).", "r²SCAN+rVV10 single point of a slab in our DFT code (220 atoms): 451 s on 60 vCPUs (AMD EPYC).", "r²SCAN+rVV10 single point of a slab in our DFT code, 2 runs (80 to 140 atoms): 217 to 295 s each on 16 vCPUs (Intel Xeon)."]}